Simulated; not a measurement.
{"material": "Pm-3m HfRu(110) on P6₃/mmc WSe₂(0001)", "family": "metals on semiconductors and insulators", "design": {"substrate": "WSe2", "film": "HfRu", "fit": 1}, "method": "One abrupt interface between two stoichiometric slabs in vacuum, at 0 K, with the film strained to the substrate. Indices are on the axes of each space group's standard setting. Each crystal was relaxed beforehand in r²SCAN+rVV10 in VASP. The learned potential PET-MAD ranked its faces and endings, and with D3 chose the arrangement, and but for magnetic metals and some other magnets set the film's thinning and inner displacements and each slab's far face, which DFT holds as they are. r²SCAN+rVV10 in our DFT code (PAW, 480 eV, dipole correction) relaxed up to 6 Å on each side of the interface, and the same atoms of each slab alone, for up to three pairs of endings. The values are those of the pair with the highest work of separation less the cost of its two cuts, which is the potential's less what the bare slabs gain in DFT. Band edges are those of the unstrained bulk crystals in HSE06, plus any spin–orbit shift from r²SCAN in VASP, lined up by the atoms' potentials in each slab's middle, and followed to the interface along any field there.", "check_against_measurements": {"summary": "The barriers were compared with published measurements on 249 pairs, whatever face was measured and with a pair's two barriers related by its measured gap, and were 0.45 eV off for electrons and 0.53 for holes (root mean square), with the largest misses on wide gaps. Their differences between two substrates under one metal beat predicting none, though for electrons only narrowly without the gaps of over 5 eV, but those between two metals on one substrate didn't: they were 0.44 eV off against 0.38, though 70% of those measured at 0.2 eV or more had the right sign. The works were compared with those of 62 pairs, mostly from liquid drops on ceramics or glass and then raised by 28% (the median by which the solid metals' calculated surface energies exceed their liquids' measured surface tensions), and were 0.76 J/m² too high on average, most of all on nitrides, SiC and diamond, and their differences were worse than predicting none (1.04 against 0.54 J/m²). The dipole is unchecked. Where two metals' barriers were calculated to differ by 0.65 eV or more, the measured difference was typically a third of that, so a ranking of metals is the calculation's, and may not hold in real contacts. The 25 electron barriers that were calculated at 0.6 eV or less, with 1.5 eV or more for holes, were 0.5 eV too low on average. About a fifth of the library was added after this comparison: most of its magnets, ordered alloys and semimetals, every crystal of over 24 atoms, and those with Pr, Nd or a noble gas. Eleven electron barriers with those metals, seven of them Cr's, were then 0.77 eV off, or 0.43 without Cr on BN, which was 2.2 eV too low. Three more were stopped unfinished.", "properties": {"electron barrier": {"bar": "missed, with an error in a change of substrate of 0.63 eV, against a bar of 0.40 and 1.31 for predicting no change", "least_change_taken_as_resolved": "0.65 eV"}, "hole barrier": {"bar": "missed, with an error in a change of substrate of 0.80 eV, against a bar of 0.40 and 1.71 for predicting no change", "least_change_taken_as_resolved": "0.8 eV"}}, "failed": {"a barrier's change between two metals on one substrate": "an error of 0.44 eV, against a bar of 0.40 and 0.38 for predicting no change", "work of separation": "an error in a change of 1.04 J/m², against a bar of 0.45 and 0.54 for predicting no change"}}, "known_limit": "Against measurements of liquid metals on crystals with a gap, this method's works of separation did worse than predicting no change. They are those of ideal, clean faces, and can be many times the measured ones, above all on diamond, SiC and nitrides.", "warnings": ["Nothing tests whether the two crystals would react, or whether this interface could be grown. Other faces, endings or oxygen contents can give very different values."], "substrate": {"formula": "WSe2", "space_group": "P6_3/mmc", "lattice_lengths_A": [3.299, 3.299, 13.083], "face": "(0001)", "cells_in_the_ending": 1, "outer_planes_before_relaxing": "Se, W at 1.7 Å", "hse06_gap_eV": 1.42, "r2scan_rvv10_gap_without_spin_orbit_coupling_eV": 1.12, "spin_orbit_coupling_included": true, "bare_ionisation_energy_eV": 5.12, "bare_electron_affinity_eV": 3.7}, "film": {"formula": "HfRu", "space_group": "Pm-3m", "lattice_lengths_A": [3.219, 3.219, 3.219], "face": "(110)", "cells_in_the_ending": 1, "outer_planes_before_relaxing": "HfRu, HfRu at 2.3 Å", "note": "The lattice lengths are the unstrained crystal's, and the bare levels the strained film's.", "bare_work_function_eV": 4.42}, "fit": "5 cells of HfRu(110) on 8 of WSe₂(0001), with [001] along [11-20], in 75.4 Å² and 156 atoms; the film is strained by +2.5% and +0.4% in the plane and −0.9% along its normal", "values": {"electron_barrier_eV": 0.55, "hole_barrier_eV": 0.86, "work_of_separation_J_per_m2": 1.16, "shortest_distance_across_A": 2.6, "interface_dipole_eV": 0.17}, "standard_errors": {}, "definitions": {"electron_barrier_eV": "The substrate's conduction edge less the Fermi level.", "hole_barrier_eV": "The Fermi level less the substrate's valence edge.", "work_of_separation_J_per_m2": "The energy to part the interface into two relaxed slabs, with the film still strained.", "shortest_distance_across_A": "The shortest distance between an atom of the substrate and one of the film.", "interface_dipole_eV": "How far joining raises the film's levels against the substrate's, from where a common vacuum level puts them."}, "search": ["the learned potential PET-MAD, with D3's dispersion, relaxed 32 placings, and has a work of separation of 1.54 J/m² for this one", "WSe₂ ends, before relaxing and in one cell of its face, in Se, W at 1.7 Å", "HfRu ends, before relaxing and in one cell of its face, in HfRu, HfRu at 2.3 Å"], "other_endings": [], "bonding": "shortest distance across 2.60 Å (Ru–Se, the film's atom first); contacts within 1.17 times their covalent radii and 0.7 Å of both atoms' shortest: Ru–Se 5.3 per nm² at 2.60–2.84 Å, Hf–Se 8.0 per nm² at 2.71–3.14 Å", "structure": {"cell_A": [[3.299, 0.0, 0.0], [0.0, 22.858, 0.0], [0.0, 0.0, 50.4]], "symbols": "Se W Se Se W Se Se W Se Se W Se Se W Se Se W Se Se W Se Se W Se Se W Se Se W Se Se W Se Se W Se Se W Se Se W Se Se W Se Se W Se Se W Se Se W Se Se W Se Se W Se Se W Se Se W Se Se W Se Se W Se Se W Se Se W Se Se W Se Se W Se Se W Se Se W Se Se W Se Se W Se Hf Ru Hf Ru Hf Ru Hf Ru Hf Ru Hf Ru Hf Ru Hf Ru Hf Ru Hf Ru Hf Ru Hf Ru Hf Ru Hf Ru Hf Ru Hf Ru Hf Ru Hf Ru Hf Ru Hf Ru Hf Ru Hf Ru Hf Ru Hf Ru Hf Ru Hf Ru Hf Ru Hf Ru Hf Ru Hf Ru", "substrate_atoms": 96, "positions_from_the_learned_potential_A": [[1.66, 0.95, 6.71], [0.0, 1.9, 8.37], [1.65, 0.95, 10.03], [3.3, 1.9, 13.35], [1.65, 0.95, 15.01], [3.3, 1.9, 16.68], [1.65, 0.95, 19.89], [3.3, 1.9, 21.55], [1.65, 0.95, 23.22], [3.2, 1.9, 26.54], [1.57, 0.93, 28.18], [3.2, 1.85, 29.86], [0.01, 3.8, 6.71], [1.65, 4.76, 8.37], [0.0, 3.8, 10.03], [1.65, 4.76, 13.35], [3.3, 3.81, 15.01], [1.65, 4.76, 16.68], [3.3, 3.81, 19.89], [1.65, 4.76, 21.55], [3.3, 3.81, 23.22], [1.49, 4.73, 26.54], [3.13, 3.81, 28.22], [1.43, 4.75, 29.94], [1.66, 6.66, 6.71], [0.0, 7.61, 8.37], [1.65, 6.66, 10.03], [-0.0, 7.62, 13.35], [1.65, 6.67, 15.01], [-0.0, 7.62, 16.68], [1.65, 6.67, 19.89], [-0.0, 7.62, 21.55], [1.65, 6.67, 23.22], [3.18, 7.61, 26.54], [1.52, 6.62, 28.19], [3.2, 7.61, 29.81], [0.01, 9.52, 6.71], [1.65, 10.47, 8.37], [0.0, 9.52, 10.03], [1.65, 10.48, 13.35], [3.3, 9.52, 15.01], [1.65, 10.48, 16.68], [3.3, 9.52, 19.89], [1.65, 10.48, 21.55], [3.3, 9.52, 23.22], [1.58, 10.49, 26.56], [3.21, 9.54, 28.21], [1.57, 10.43, 29.93], [1.66, 12.37, 6.71], [0.0, 13.33, 8.37], [1.65, 12.37, 10.03], [-0.0, 13.33, 13.35], [1.65, 12.38, 15.01], [-0.0, 13.33, 16.68], [1.65, 12.38, 19.89], [-0.0, 13.33, 21.55], [1.65, 12.38, 23.22], [0.01, 13.26, 26.54], [1.65, 12.39, 28.26], [0.05, 13.42, 29.94], [0.01, 15.23, 6.71], [1.65, 16.18, 8.37], [0.0, 15.23, 10.03], [1.65, 16.19, 13.35], [-0.0, 15.24, 15.01], [1.65, 16.19, 16.68], [-0.0, 15.24, 19.89], [1.65, 16.19, 21.55], [-0.0, 15.24, 23.22], [1.67, 16.18, 26.45], [0.02, 15.2, 28.11], [1.67, 16.2, 29.68], [1.66, 18.09, 6.71], [0.0, 19.04, 8.37], [1.65, 18.09, 10.03], [3.3, 19.05, 13.35], [1.65, 18.1, 15.01], [3.3, 19.05, 16.68], [1.65, 18.1, 19.89], [3.3, 19.05, 21.55], [1.65, 18.1, 23.22], [0.02, 19.06, 26.45], [1.68, 18.13, 28.12], [0.03, 18.98, 29.87], [0.01, 20.95, 6.71], [1.65, 21.9, 8.37], [0.0, 20.95, 10.03], [1.65, 21.91, 13.35], [3.3, 20.95, 15.01], [1.65, 21.91, 16.68], [3.3, 20.95, 19.89], [1.65, 21.91, 21.55], [3.3, 20.95, 23.22], [1.6, 21.88, 26.52], [3.26, 20.89, 28.17], [1.57, 21.87, 29.84], [2.27, 0.33, 43.69], [0.62, 2.61, 43.49], [2.27, 2.61, 41.44], [0.61, 0.33, 41.4], [2.26, 0.33, 39.13], [0.61, 2.61, 39.13], [2.28, 2.61, 36.89], [0.62, 0.32, 36.87], [2.28, 0.33, 34.57], [0.67, 2.62, 34.59], [2.41, 2.64, 32.36], [0.64, 0.34, 32.47], [2.27, 18.61, 43.69], [0.62, 20.89, 43.49], [2.27, 20.9, 41.44], [0.61, 18.61, 41.4], [2.26, 18.61, 39.13], [0.61, 20.9, 39.13], [2.25, 20.9, 36.88], [0.58, 18.61, 36.87], [2.19, 18.61, 34.58], [0.59, 20.89, 34.57], [2.19, 20.89, 32.33], [0.43, 18.63, 32.37], [2.27, 14.04, 43.69], [0.62, 16.32, 43.49], [2.27, 16.33, 41.44], [0.61, 14.04, 41.4], [2.26, 14.04, 39.13], [0.61, 16.33, 39.13], [2.23, 16.33, 36.88], [0.58, 14.04, 36.87], [2.2, 14.03, 34.59], [0.54, 16.33, 34.58], [2.09, 16.32, 32.33], [0.47, 14.02, 32.41], [2.27, 9.47, 43.69], [0.62, 11.75, 43.49], [2.27, 11.76, 41.44], [0.61, 9.47, 41.4], [2.26, 9.47, 39.13], [0.61, 11.76, 39.13], [2.26, 11.75, 36.88], [0.63, 9.47, 36.87], [2.3, 9.47, 34.57], [0.6, 11.76, 34.57], [2.2, 11.77, 32.31], [0.72, 9.45, 32.46], [2.27, 4.9, 43.69], [0.62, 7.18, 43.49], [2.27, 7.18, 41.44], [0.61, 4.9, 41.4], [2.26, 4.9, 39.13], [0.61, 7.19, 39.13], [2.29, 7.19, 36.89], [0.65, 4.9, 36.88], [2.35, 4.9, 34.62], [0.67, 7.17, 34.6], [2.41, 7.15, 32.36], [0.84, 4.89, 32.41]], "relaxed_positions_A": [[1.66, 0.95, 6.71], [0.0, 1.9, 8.37], [1.65, 0.95, 10.03], [3.3, 1.9, 13.35], [1.65, 0.95, 15.01], [3.3, 1.9, 16.68], [1.65, 0.95, 19.89], [3.3, 1.9, 21.55], [1.65, 0.95, 23.22], [3.2, 1.89, 26.49], [1.56, 0.92, 28.14], [3.19, 1.87, 29.82], [0.01, 3.8, 6.71], [1.65, 4.76, 8.37], [0.0, 3.8, 10.03], [1.65, 4.76, 13.35], [3.3, 3.81, 15.01], [1.65, 4.76, 16.68], [3.3, 3.81, 19.89], [1.65, 4.76, 21.55], [3.3, 3.81, 23.22], [1.47, 4.72, 26.46], [3.12, 3.81, 28.16], [1.42, 4.76, 29.89], [1.66, 6.66, 6.71], [0.0, 7.61, 8.37], [1.65, 6.66, 10.03], [0.0, 7.62, 13.35], [1.65, 6.67, 15.01], [0.0, 7.62, 16.68], [1.65, 6.67, 19.89], [0.0, 7.62, 21.55], [1.65, 6.67, 23.22], [3.16, 7.63, 26.47], [1.49, 6.61, 28.1], [3.15, 7.58, 29.75], [0.01, 9.52, 6.71], [1.65, 10.47, 8.37], [0.0, 9.52, 10.03], [1.65, 10.48, 13.35], [3.3, 9.52, 15.01], [1.65, 10.48, 16.68], [3.3, 9.52, 19.89], [1.65, 10.48, 21.55], [3.3, 9.52, 23.22], [1.55, 10.49, 26.53], [3.18, 9.53, 28.17], [1.54, 10.39, 29.93], [1.66, 12.37, 6.71], [0.0, 13.33, 8.37], [1.65, 12.37, 10.03], [0.0, 13.33, 13.35], [1.65, 12.38, 15.01], [0.0, 13.33, 16.68], [1.65, 12.38, 19.89], [0.0, 13.33, 21.55], [1.65, 12.38, 23.22], [0.0, 13.25, 26.54], [1.64, 12.36, 28.26], [0.05, 13.42, 29.94], [0.01, 15.23, 6.71], [1.65, 16.18, 8.37], [0.0, 15.23, 10.03], [1.65, 16.19, 13.35], [0.0, 15.24, 15.01], [1.65, 16.19, 16.68], [0.0, 15.24, 19.89], [1.65, 16.19, 21.55], [0.0, 15.24, 23.22], [1.67, 16.17, 26.41], [0.01, 15.21, 28.07], [1.67, 16.2, 29.68], [1.66, 18.09, 6.71], [0.0, 19.04, 8.37], [1.65, 18.09, 10.03], [3.3, 19.05, 13.35], [1.65, 18.1, 15.01], [3.3, 19.05, 16.68], [1.65, 18.1, 19.89], [3.3, 19.05, 21.55], [1.65, 18.1, 23.22], [0.03, 19.04, 26.41], [1.69, 18.12, 28.08], [0.06, 18.98, 29.84], [0.01, 20.95, 6.71], [1.65, 21.9, 8.37], [0.0, 20.95, 10.03], [1.65, 21.91, 13.35], [3.3, 20.95, 15.01], [1.65, 21.91, 16.68], [3.3, 20.95, 19.89], [1.65, 21.91, 21.55], [3.3, 20.95, 23.22], [1.62, 21.89, 26.46], [3.29, 20.89, 28.11], [1.61, 21.86, 29.8], [2.28, 0.34, 43.7], [0.64, 2.62, 43.5], [2.28, 2.63, 41.44], [0.63, 0.34, 41.4], [2.28, 0.34, 39.13], [0.63, 2.63, 39.13], [2.3, 2.63, 36.89], [0.63, 0.34, 36.9], [2.28, 0.34, 34.63], [0.68, 2.65, 34.64], [2.4, 2.61, 32.38], [0.6, 0.33, 32.55], [2.28, 18.63, 43.7], [0.64, 20.91, 43.5], [2.28, 20.91, 41.44], [0.63, 18.63, 41.4], [2.28, 18.63, 39.13], [0.63, 20.91, 39.13], [2.25, 20.91, 36.89], [0.59, 18.62, 36.88], [2.19, 18.63, 34.59], [0.58, 20.89, 34.63], [2.18, 20.94, 32.37], [0.44, 18.63, 32.4], [2.28, 14.06, 43.7], [0.64, 16.34, 43.5], [2.28, 16.34, 41.44], [0.63, 14.06, 41.4], [2.28, 14.06, 39.13], [0.63, 16.34, 39.13], [2.24, 16.35, 36.89], [0.61, 14.06, 36.89], [2.22, 14.06, 34.61], [0.55, 16.34, 34.61], [2.13, 16.34, 32.35], [0.5, 14.03, 32.45], [2.28, 9.48, 43.7], [0.64, 11.76, 43.5], [2.28, 11.77, 41.44], [0.63, 9.48, 41.4], [2.28, 9.48, 39.13], [0.63, 11.77, 39.13], [2.28, 11.77, 36.89], [0.65, 9.49, 36.89], [2.34, 9.48, 34.61], [0.62, 11.78, 34.62], [2.25, 11.76, 32.38], [0.77, 9.48, 32.51], [2.28, 4.91, 43.7], [0.64, 7.19, 43.5], [2.28, 7.2, 41.44], [0.63, 4.91, 41.4], [2.28, 4.91, 39.13], [0.63, 7.2, 39.13], [2.32, 7.2, 36.89], [0.67, 4.92, 36.89], [2.37, 4.92, 34.6], [0.71, 7.19, 34.63], [2.45, 7.2, 32.36], [0.85, 4.89, 32.43]], "largest_force_eV_per_A": 0.054}, "run_times": ["structure search with the learned potential PET-MAD and D3 (156 atoms): 139 s on 16 vCPUs (Intel Xeon).", "r²SCAN+rVV10 potentials and edges of a bulk crystal in our DFT code (6 atoms): 6 s on 16 vCPUs (AMD EPYC).", "HSE06 band edges of a bulk crystal in our DFT code (6 atoms): 15 s on 16 vCPUs (AMD EPYC).", "r²SCAN+rVV10 relaxation of a slab in our DFT code, 3 runs (60 to 156 atoms): 79 to 1,699 s each on 16 vCPUs (AMD EPYC).", "r²SCAN+rVV10 single point of a slab in our DFT code (156 atoms): 280 s on 60 vCPUs (AMD EPYC).", "r²SCAN+rVV10 single point of a slab in our DFT code, 2 runs (60 to 96 atoms): 66 to 195 s each on 16 vCPUs (Intel Xeon)."]}